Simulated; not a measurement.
{"formula": "Fr3H2Cl", "space_group": "P-3m1", "property": "effective masses", "method": {"name": "r²SCAN+rVV10 without spin–orbit coupling or phonons, as the bare bands' conductivity masses, averaged over each edge's carriers at 300 K", "program": "The DFT code and BoltzTraP2 26.3.1", "known_error": "In our tests against HSE06 with spin–orbit coupling, r²SCAN's mean masses were 8% off for the electrons of 12 semiconductors and 13% off for the holes of nine, which were mostly too light."}, "notes": ["A carrier's mass is the harmonic mean over directions.", "The distance to the next band is the least at one k-point, among the states within 0.1 eV of the edge.", "Spin–orbit coupling on its heavy atoms can change the masses markedly.", "The remaining notes are on the crystal's structure and ground state.", "Nearly all the compounds of Fr from which the hull is built are copies of like elements' compounds, so a missing competing phase is likelier than usual.", "The gap in r²SCAN+rVV10 is typically 20 to 30% too narrow, by our tests."], "structure": {"cell": {"a": 4.671, "c": 11.607}, "sites": [["Fr", "1a", 0, 0, 0], ["Fr", "2d", "1/3", "2/3", 0.3086], ["H", "2d", "1/3", "2/3", 0.8454], ["Cl", "1b", 0, 0, 0.5]], "relaxed_in": "r²SCAN+rVV10", "starting_structure": "a guess, made by putting other elements into another crystal's structure, with its cell estimated from like compounds, by learned potentials and a fit to DFT's volumes"}, "values": {"electron_mass_mₑ": 0.45, "electron_masses_by_direction_mₑ": {"in the ab plane": 0.43, "along c": 0.51}, "electron_density_of_states_mass_mₑ": 0.44, "effective_density_of_conduction_states_at_300_K_per_cm3": 7.4e+18, "conduction_bottom_at": "Γ", "distance_to_the_next_conduction_band_eV": 1.19, "hole_mass_mₑ": 1.7, "hole_masses_by_direction_mₑ": {"in the ab plane": 1.3, "along c": 4.7}, "hole_density_of_states_mass_mₑ": 3.3, "effective_density_of_valence_states_at_300_K_per_cm3": 1.5e+20, "valence_top_at": "M", "distance_to_the_next_valence_band_eV": 0.49}, "ground_state": {"method": "r²SCAN+rVV10", "program": "dft", "energy_above_hull_meV_per_atom": 22, "magnetic_order": "none"}, "run_times": {"this_property": ["r²SCAN+rVV10 single point with band energies, 2 runs (6 atoms, 50 k-points): 23 s (bands at 22 k-points) and 26 s (bands at 31 k-points) on 4 vCPUs (Intel Xeon).", "r²SCAN+rVV10 single point with band energies, 4 runs (6 atoms, 50 k-points): from 7 s (bands at 229 k-points) to 20 s (bands at 206 k-points) on 16 vCPUs, summing to 44 s.", "BoltzTraP2, band interpolation and Boltzmann transport (6 atoms, 3 bands, 452 irreducible k-points): 12 s on 4 vCPUs (Intel Xeon).", "Together these used 16 vCPU-minutes."]}}